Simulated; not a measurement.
{"formula": "K4EuSi3O9", "space_group": "Ama2", "property": "magnetic ground state among collinear orders", "method": {"name": "r²SCAN", "program": "dft", "known_error": "On compounds whose moments are Eu's in our tests, it told rightly whether a magnet has a net moment or is an antiferromagnet in 40 of 65, gave a net moment to 25 of the 51 antiferromagnets, and gave moments to all 6 that have no magnetic order. Its competing phases and elements may have used any of our builds. Put on one zero, their energies agreed within 0.13 meV per atom in nine of ten, but about one magnetic run in fifty ended in another state."}, "notes": ["The moments are spins alone, and a site's is that within a sphere whose radius is about 0.4 of its atom's shortest bond.", "r²SCAN can make the volume of a compound of divalent Eu 5% too small.", "r²SCAN puts europium's filled 4f states too high, so the real gap may be much wider than r²SCAN's."], "caution": "Some of these results are doubtful; see the notes after them.", "values": {"magnetic_order": "ferromagnetic", "kind_of_order_is_decided_in_this_method": false, "net_moment_μB_per_formula_unit": 7.0, "magnetisation_T": 0.31, "site_moments_μB": {"Eu": 6.71}, "list_of_orders": [{"order": "parallel spins", "energy_meV_per_magnetic_atom": 0}, {"order": "spins opposed in half of the Eu–Eu pairs at 5.50 Å and none at 7.16 Å", "energy_meV_per_magnetic_atom": 0.1}, {"order": "spins opposed in none of the Eu–Eu pairs at 5.50 Å and half at 7.16 Å", "energy_meV_per_magnetic_atom": 0.1}, {"order": "spins opposed in all of the Eu–Eu pairs at 5.50 Å and none at 7.16 Å", "energy_meV_per_magnetic_atom": 0.2}]}, "structure": {"cell": {"a": 10.996, "b": 7.935, "c": 11.912}, "sites": [["K", "4a", 0, 0, 0], ["K", "4a", 0, 0, 0.4423], ["K", "4b", 0.25, 0.0535, 0.6552], ["K", "4b", 0.25, 0.2236, 0.947], ["Eu", "4b", 0.25, 0.4902, 0.7083], ["Si", "4b", 0.25, 0.2752, 0.4079], ["Si", "8c", 0.0316, 0.3055, 0.2294], ["O", "4a", 0, 0, 0.6839], ["O", "4b", 0.25, 0.0733, 0.4187], ["O", "4b", 0.25, 0.3774, 0.5233], ["O", "8c", 0.0899, 0.2817, 0.7759], ["O", "8c", 0.1039, 0.2144, 0.1301], ["O", "8c", 0.1286, 0.3385, 0.3357]], "relaxed_in": "r²SCAN", "starting_structure": "a guess, made by putting other elements into another crystal's structure, and relaxing or resizing it with learned potentials"}, "ground_state": {"method": "r²SCAN", "program": "dft", "energy_above_hull_meV_per_atom": 0}, "notes_on_the_results": {"notes": ["By their coarse meshes of k-points, the list's energies can be several meV off.", "The lowest orders that were compared lie within 1 meV per magnetic atom of each other, so in this method the crystal would order only below about 10 K, if at all, unless other pairs of spins couple more strongly.", "The magnetic order is undecided, since the lowest states are too close to rank with confidence. One of them has opposed spins and no net moment, and the values are for another.", "This is the lowest state found from eight collinear starts. The list's distances and energies, per Eu, are from rougher runs with fewer k-points, on the structure relaxed from parallel spins. An order that turns over less often, as with two layers up and two down, or unevenly, as with one spin in four, lies closer to parallel spins, at +0.1 meV per Eu with the full k-points, but isn't counted as the best other state. The list leaves out further states, from +0.2 up."]}}